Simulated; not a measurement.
{"material": "F-43m GaSb(100) on Pm-3m SrTiO₃(100)", "family": "junctions of semiconductors and insulators", "design": {"substrate": "SrTiO3", "film": "GaSb", "fit": 1}, "method": "One abrupt interface between two stoichiometric slabs in vacuum, at 0 K, with the film strained to the substrate. Indices are on the axes of each space group's standard setting. Each crystal was relaxed beforehand in r²SCAN+rVV10 in VASP. The learned potential PET-MAD ranked its faces and endings, and with D3 chose the arrangement, and but for magnetic metals and some other magnets set the film's thinning and inner displacements and each slab's far face, which DFT holds as they are. r²SCAN+rVV10 in our DFT code (PAW, 480 eV, dipole correction) relaxed up to 6 Å on each side of the interface, and the same atoms of each slab alone, for up to three pairs of endings. The values are those of the pair with the highest work of separation less the cost of its two cuts, which is the potential's less what the bare slabs gain in DFT. Band edges are those of the unstrained bulk crystals in HSE06, plus any spin–orbit shift from r²SCAN in VASP, lined up by the atoms' potentials in each slab's middle, and followed to the interface along any field there.", "check_against_measurements": {"summary": "The valence offsets were compared with published measurements on 103 pairs, whatever face was measured, and the conduction offsets on 40, many of them derived from measured gaps. They were 0.91 and 0.93 eV off (root mean square). Half of the valence offsets were within 0.38 eV, but 19 missed by over 1 eV, and the worst by 3.9 eV. Sorted afterwards, those with a face that is said to be made neutral by a partly filled plane, or with a warning of a field, did no better than predicting no change, and those with a gap of over 6 eV were about 1.2 eV off. The work and the dipole are unchecked. About a fifth of the library was added after this comparison: most of its magnets, ordered alloys and semimetals, every crystal of over 24 atoms, and those with Pr, Nd or a noble gas.", "properties": {"valence offset": {"bar": "missed, with a mean error in a change of 0.92 eV, against a bar of 0.35 and 1.76 for predicting no change", "least_change_taken_as_resolved": "0.95 eV"}, "conduction offset": {"bar": "missed, with a mean error in a change of 0.70 eV, against a bar of 0.35 and 1.42 for predicting no change", "least_change_taken_as_resolved": "0.95 eV"}}}, "known_limit": "Our DFT code often warns that a k-mesh, which is shifted off Γ, lacks the crystal's symmetry. For 107 bulk crystals with that warning, the HSE06 gaps were within 0.1 eV of VASP's. Its effect on the slabs is untested.", "warnings": ["Nothing tests how far the two crystals would react in time, or whether this interface could be grown. Other faces, endings or oxygen contents can give very different values."], "caution": "Some of these results are doubtful; see the notes after them.", "substrate": {"formula": "SrTiO3", "space_group": "Pm-3m", "lattice_lengths_A": [3.902, 3.902, 3.902], "face": "(100)", "cells_in_the_ending": 1, "outer_planes_before_relaxing": "TiO₂, SrO at 2.0 Å", "on_the_relaxed_bare_face": "each element's outermost atom lies at a depth of 0.0 Å for O, 0.1 Å for Ti and 1.8 Å for Sr", "hse06_gap_eV": 3.34, "r2scan_rvv10_gap_without_spin_orbit_coupling_eV": 2.27, "spin_orbit_coupling_included": true, "bare_ionisation_energy_eV": 7.17, "bare_electron_affinity_eV": 3.83}, "film": {"formula": "GaSb", "space_group": "F-43m", "lattice_lengths_A": [6.11, 6.11, 6.11], "face": "(100)", "cells_in_the_ending": 2, "outer_planes_before_relaxing": "Ga, Sb₂ at 1.5 Å", "on_the_relaxed_bare_face": "each element's outermost atom lies at a depth of 0.0 Å for Ga and 0.1 Å for Sb", "note": "The lattice lengths are the unstrained crystal's, and the bare levels the strained film's.", "hse06_gap_eV": 0.61, "r2scan_rvv10_gap_without_spin_orbit_coupling_eV": 0.49, "spin_orbit_coupling_included": true, "bare_ionisation_energy_eV": 4.37, "bare_electron_affinity_eV": 3.76}, "fit": "4 cells of GaSb(100) on 5 of SrTiO₃(100), with [01-1] along [012], in 76.1 Å² and 189 atoms; the film is strained by +1.0% and +1.0% in the plane and −0.9% along its normal", "values": {"valence_offset_eV": 3.46, "conduction_offset_eV": 0.74, "work_of_separation_J_per_m2": 0.78, "shortest_distance_across_A": 2.01, "interface_dipole_eV": 0.67, "alignment": "a broken gap (type III), with the lower conduction edge in SrTiO₃ and the higher valence edge in GaSb"}, "standard_errors": {"valence_offset_eV": 0.2, "conduction_offset_eV": 0.2, "interface_dipole_eV": 0.2}, "definitions": {"valence_offset_eV": "The film's valence edge less the substrate's.", "conduction_offset_eV": "The film's conduction edge less the substrate's.", "work_of_separation_J_per_m2": "The energy to part the interface into two relaxed slabs, with the film still strained.", "shortest_distance_across_A": "The shortest distance between an atom of the substrate and one of the film.", "interface_dipole_eV": "How far joining raises the film's levels against the substrate's, from where a common vacuum level puts them.", "standard_errors": "Rough allowances for tied endings, a field in a slab, charge in r²SCAN's bands or a semimetal's gap on the k-mesh. They aren't statistical, and leave out the method's own error."}, "search": ["the learned potential PET-MAD, with D3's dispersion, relaxed 32 placings of 4 pairs of endings, and has a work of separation of 0.81 J/m² for this one", "SrTiO₃ ends, before relaxing and in one cell of its face, in TiO₂, SrO at 2.0 Å", "GaSb(100) is made neutral by a partly filled outer plane, and ends, before relaxing and in 2 cells of its face, in Ga, Sb₂ at 1.5 Å"], "other_endings": ["in the same DFT with SrTiO₃ ending in SrO, TiO₂ at 2.0 Å, which ranks 0.09 J/m² behind: valence offset +2.23 eV, conduction offset −0.49 eV, dipole +2.01 eV and work of separation 0.69 J/m², with a bare ionisation energy of 4.59 eV for SrTiO₃ and Ga–O nearest across (its joined cell's furthest atom, of Ga, moved 1.54 Å; less sure, for a rearranged joined cell and a rearranged bare slab)", "in the same DFT with SrTiO₃ ending in SrO, TiO₂ at 2.0 Å and GaSb ending in Sb, Ga₂ at 1.5 Å, which ranks 0.62 J/m² behind: valence offset +2.39 eV, conduction offset −0.33 eV, dipole +2.84 eV and work of separation 0.44 J/m², with a bare ionisation energy of 4.59 eV for SrTiO₃, a bare ionisation energy of 5.04 eV for GaSb and Sb–O nearest across (its joined cell's furthest atom, of Ga, moved 1.17 Å; less sure, for states deep in a bare slab's gap)"], "bonding": "shortest distance across 2.01 Å (Ga–O, the film's atom first); contacts within 1.17 times their covalent radii and 0.7 Å of both atoms' shortest: Ga–O 5.3 per nm² at 2.01–2.04 Å, Ga–Ti 1.3 per nm² at 2.71 Å, Sb–Ti 5.3 per nm² at 2.92–3.38 Å", "structure": {"cell_A": [[3.902, 7.804, 0.0], [-7.804, 3.902, 0.0], [0.0, 0.0, 56.0]], "symbols": "Sr O Ti O O Sr O Ti O O Sr O Ti O O Sr O Ti O O Sr O Ti O O Sr O Ti O O Sr O Ti O O Sr O Ti O O Sr O Ti O O Sr O Ti O O Sr O Ti O O Sr O Ti O O Sr O Ti O O Sr O Ti O O Sr O Ti O O Sr O Ti O O Sr O Ti O O Sr O Ti O O Sr O Ti O O Sr O Ti O O Sr O Ti O O Sr O Ti O O Sr O Ti O O Sr O Ti O O Sr O Ti O O Ga Sb Sb Ga Ga Sb Sb Ga Ga Sb Sb Ga Ga Sb Sb Ga Ga Sb Sb Ga Ga Sb Sb Ga Ga Sb Sb Ga Ga Sb Sb Ga Ga Sb Sb Ga Ga Sb Sb Ga Ga Sb Sb Ga Ga Sb Sb Ga Ga Sb Sb Ga Ga Sb Sb Ga Ga Sb Sb Ga Ga Sb Sb Ga", "substrate_atoms": 125, "positions_from_the_learned_potential_A": [[-3.9, 3.9, 7.31], [-1.95, 5.85, 7.1], [-1.95, 5.85, 9.0], [-3.9, 5.85, 9.05], [-1.95, 3.9, 9.05], [-3.9, 3.9, 11.06], [-1.95, 5.85, 11.02], [-1.95, 5.85, 12.95], [-3.9, 5.85, 12.95], [-1.95, 3.9, 12.95], [-3.9, 3.9, 14.9], [-1.95, 5.85, 14.9], [-1.95, 5.85, 16.85], [-3.9, 5.85, 16.85], [-1.95, 3.9, 16.85], [-3.9, 3.9, 18.8], [-1.95, 5.85, 18.8], [-1.96, 5.86, 20.7], [-3.89, 5.86, 20.73], [-1.95, 3.89, 20.8], [-3.9, 3.93, 22.73], [-1.96, 5.85, 22.73], [-1.96, 5.9, 24.57], [-3.84, 5.76, 24.97], [-1.92, 3.85, 24.41], [-3.9, 7.81, 7.31], [-1.95, 9.75, 7.1], [-1.95, 9.76, 9.0], [-3.9, 9.75, 9.05], [-1.95, 7.8, 9.05], [-3.9, 7.8, 11.06], [-1.95, 9.75, 11.02], [-1.95, 9.76, 12.95], [-3.9, 9.76, 12.95], [-1.95, 7.8, 12.95], [-3.9, 7.8, 14.9], [-1.95, 9.76, 14.9], [-1.95, 9.76, 16.85], [-3.9, 9.76, 16.85], [-1.95, 7.8, 16.85], [-3.9, 7.8, 18.8], [-1.95, 9.76, 18.8], [-1.94, 9.77, 20.7], [-3.9, 9.73, 20.82], [-1.94, 7.81, 20.79], [-3.9, 7.78, 22.66], [-1.84, 9.91, 22.69], [-1.87, 9.73, 24.52], [-3.87, 9.84, 24.36], [-2.02, 7.83, 24.43], [-7.8, 3.9, 7.31], [-5.86, 5.85, 7.1], [-5.85, 5.85, 9.0], [-0.0, 1.95, 9.05], [-5.85, 3.9, 9.05], [-7.8, 3.9, 11.06], [-5.85, 5.85, 11.02], [-5.85, 5.85, 12.95], [0.0, 1.95, 12.95], [-5.85, 3.9, 12.95], [0.0, 0.0, 14.9], [-5.85, 5.85, 14.9], [-5.85, 5.85, 16.85], [0.0, 1.95, 16.85], [-5.85, 3.9, 16.85], [0.0, 0.0, 18.8], [-5.85, 5.85, 18.8], [-5.85, 5.85, 20.72], [0.01, 1.97, 20.81], [-5.87, 3.91, 20.7], [0.01, 0.02, 22.61], [-5.71, 5.73, 22.73], [-6.05, 5.94, 24.58], [-0.03, 1.86, 24.39], [-5.67, 3.87, 24.93], [0.0, 3.9, 7.31], [1.95, 5.85, 7.1], [1.95, 5.85, 9.0], [-0.0, 5.85, 9.05], [-5.85, 7.8, 9.05], [0.0, 3.9, 11.06], [1.95, 5.85, 11.02], [1.95, 5.85, 12.95], [0.0, 5.85, 12.95], [1.95, 3.9, 12.95], [0.0, 3.9, 14.9], [1.95, 5.85, 14.9], [1.95, 5.85, 16.85], [0.0, 5.85, 16.85], [1.95, 3.9, 16.85], [0.0, 3.9, 18.8], [1.95, 5.85, 18.8], [1.94, 5.87, 20.72], [-0.01, 5.84, 20.73], [-5.85, 7.8, 20.81], [-0.01, 3.95, 22.68], [1.8, 5.96, 22.72], [2.17, 5.81, 24.57], [-0.11, 5.91, 24.97], [1.94, 3.9, 24.5], [0.0, 7.81, 7.31], [-1.95, 1.95, 7.1], [-1.95, 1.95, 9.0], [-0.0, 9.75, 9.05], [1.95, 7.8, 9.05], [0.0, 7.8, 11.06], [-1.95, 1.95, 11.02], [-1.95, 1.95, 12.95], [-3.9, 1.95, 12.95], [1.95, 7.8, 12.95], [0.0, 7.8, 14.9], [-1.95, 1.95, 14.9], [-1.95, 1.95, 16.85], [-3.9, 1.95, 16.85], [1.95, 7.8, 16.85], [0.0, 7.8, 18.8], [-1.95, 1.95, 18.8], [-1.97, 1.95, 20.71], [0.0, 9.75, 20.71], [1.98, 7.79, 20.69], [0.01, 7.79, 22.73], [-2.04, 1.77, 22.69], [-2.01, 2.02, 24.53], [0.0, 9.72, 24.62], [1.77, 7.76, 24.93], [-0.96, 2.89, 48.9], [0.15, 5.13, 48.8], [1.82, 8.46, 48.8], [-3.89, 11.67, 47.21], [0.01, 9.71, 47.21], [-0.97, 7.77, 45.65], [-4.86, 9.71, 45.65], [-2.92, 8.74, 44.15], [0.99, 6.79, 44.15], [0.01, 4.84, 42.63], [1.96, 8.74, 42.63], [-1.94, 5.81, 41.12], [-5.84, 7.76, 41.12], [-0.96, 7.76, 39.6], [-4.87, 9.71, 39.6], [-0.96, 2.89, 38.09], [0.99, 6.79, 38.09], [0.01, 4.84, 36.57], [1.96, 8.74, 36.57], [-1.94, 5.81, 35.06], [0.01, 9.71, 35.06], [-0.96, 7.76, 33.54], [-4.87, 9.71, 33.54], [-0.96, 2.89, 32.03], [0.99, 6.79, 32.03], [-0.01, 4.86, 30.53], [2.0, 8.71, 30.54], [-3.9, 11.66, 28.88], [0.01, 9.72, 29.13], [-1.43, 8.13, 27.58], [2.81, 5.79, 27.48], [0.63, 7.09, 26.41], [-2.91, 8.75, 48.9], [-5.7, 3.18, 48.8], [-4.03, 6.51, 48.8], [-1.94, 5.81, 47.21], [-5.84, 7.76, 47.21], [-6.82, 5.82, 45.65], [-2.91, 3.86, 45.65], [-0.96, 2.89, 44.15], [-4.87, 4.84, 44.15], [-1.94, 10.69, 42.63], [-3.89, 6.79, 42.63], [-3.89, 11.67, 41.12], [0.01, 9.71, 41.12], [-6.82, 5.81, 39.6], [-2.92, 3.86, 39.6], [-2.92, 8.74, 38.09], [-4.87, 4.84, 38.09], [-1.94, 10.69, 36.57], [-3.89, 6.79, 36.57], [-3.89, 11.67, 35.06], [-5.84, 7.76, 35.06], [-6.82, 5.81, 33.54], [-2.92, 3.86, 33.54], [-2.92, 8.74, 32.03], [-4.87, 4.84, 32.03], [-1.99, 10.72, 30.54], [-3.88, 6.77, 30.53], [-1.94, 5.81, 28.91], [-5.84, 7.77, 29.05], [-6.7, 5.84, 27.49], [-2.47, 3.5, 27.55], [-4.54, 4.56, 26.4]], "relaxed_positions_A": [[-3.9, 3.9, 7.31], [-1.95, 5.85, 7.1], [-1.95, 5.85, 9.0], [-3.9, 5.85, 9.05], [-1.95, 3.9, 9.05], [-3.9, 3.9, 11.06], [-1.95, 5.85, 11.02], [-1.95, 5.85, 12.95], [-3.9, 5.85, 12.95], [-1.95, 3.9, 12.95], [-3.9, 3.9, 14.9], [-1.95, 5.85, 14.9], [-1.95, 5.85, 16.85], [-3.9, 5.85, 16.85], [-1.95, 3.9, 16.85], [-3.9, 3.9, 18.8], [-1.95, 5.85, 18.8], [-1.95, 5.87, 20.71], [-3.89, 5.85, 20.73], [-1.96, 3.89, 20.79], [-3.9, 3.93, 22.73], [-1.97, 5.83, 22.72], [-1.98, 5.94, 24.57], [-3.9, 5.74, 24.94], [-1.94, 3.85, 24.39], [-3.9, 7.81, 7.31], [-1.95, 9.75, 7.1], [-1.95, 9.76, 9.0], [-3.9, 9.75, 9.05], [-1.95, 7.8, 9.05], [-3.9, 7.8, 11.06], [-1.95, 9.75, 11.02], [-1.95, 9.76, 12.95], [-3.9, 9.76, 12.95], [-1.95, 7.8, 12.95], [-3.9, 7.8, 14.9], [-1.95, 9.76, 14.9], [-1.95, 9.76, 16.85], [-3.9, 9.76, 16.85], [-1.95, 7.8, 16.85], [-3.9, 7.8, 18.8], [-1.95, 9.76, 18.8], [-1.92, 9.78, 20.73], [-3.91, 9.73, 20.81], [-1.95, 7.81, 20.79], [-3.9, 7.81, 22.66], [-1.84, 9.9, 22.7], [-1.84, 9.75, 24.57], [-3.86, 9.83, 24.33], [-2.05, 7.79, 24.4], [-7.8, 3.9, 7.31], [-5.86, 5.85, 7.1], [-5.85, 5.85, 9.0], [-0.0, 1.95, 9.05], [-5.85, 3.9, 9.05], [-7.8, 3.9, 11.06], [-5.85, 5.85, 11.02], [-5.85, 5.85, 12.95], [0.0, 1.95, 12.95], [-5.85, 3.9, 12.95], [0.0, 0.0, 14.9], [-5.85, 5.85, 14.9], [-5.85, 5.85, 16.85], [0.0, 1.95, 16.85], [-5.85, 3.9, 16.85], [0.0, 0.0, 18.8], [-5.85, 5.85, 18.8], [-5.85, 5.87, 20.74], [0.01, 1.97, 20.8], [-5.87, 3.9, 20.7], [0.04, 0.04, 22.64], [-5.73, 5.73, 22.73], [-6.0, 6.0, 24.62], [-0.03, 1.88, 24.38], [-5.71, 3.82, 24.95], [0.0, 3.9, 7.31], [1.95, 5.85, 7.1], [1.95, 5.85, 9.0], [-0.0, 5.85, 9.05], [-5.85, 7.8, 9.05], [0.0, 3.9, 11.06], [1.95, 5.85, 11.02], [1.95, 5.85, 12.95], [0.0, 5.85, 12.95], [1.95, 3.9, 12.95], [0.0, 3.9, 14.9], [1.95, 5.85, 14.9], [1.95, 5.85, 16.85], [0.0, 5.85, 16.85], [1.95, 3.9, 16.85], [0.0, 3.9, 18.8], [1.95, 5.85, 18.8], [1.95, 5.88, 20.74], [-0.02, 5.84, 20.73], [-5.85, 7.8, 20.8], [-0.0, 3.97, 22.71], [1.8, 5.94, 22.72], [2.19, 5.86, 24.6], [-0.13, 5.91, 24.96], [1.94, 3.91, 24.5], [0.0, 7.81, 7.31], [-1.95, 1.95, 7.1], [-1.95, 1.95, 9.0], [-0.0, 9.75, 9.05], [1.95, 7.8, 9.05], [0.0, 7.8, 11.06], [-1.95, 1.95, 11.02], [-1.95, 1.95, 12.95], [-3.9, 1.95, 12.95], [1.95, 7.8, 12.95], [0.0, 7.8, 14.9], [-1.95, 1.95, 14.9], [-1.95, 1.95, 16.85], [-3.9, 1.95, 16.85], [1.95, 7.8, 16.85], [0.0, 7.8, 18.8], [-1.95, 1.95, 18.8], [-1.96, 1.96, 20.73], [0.0, 9.75, 20.7], [1.97, 7.79, 20.69], [0.02, 7.8, 22.74], [-2.04, 1.76, 22.69], [-1.96, 2.05, 24.55], [0.01, 9.69, 24.6], [1.8, 7.74, 24.92], [-0.97, 2.9, 48.92], [0.14, 5.13, 48.82], [1.81, 8.47, 48.82], [-3.9, 11.67, 47.23], [-0.0, 9.72, 47.23], [-0.98, 7.77, 45.67], [-4.87, 9.71, 45.67], [-2.93, 8.74, 44.16], [0.97, 6.79, 44.16], [-0.0, 4.84, 42.65], [1.95, 8.74, 42.65], [-1.95, 5.82, 41.14], [-5.85, 7.77, 41.14], [-0.98, 7.77, 39.62], [-4.88, 9.72, 39.62], [-0.98, 2.89, 38.11], [0.97, 6.79, 38.11], [-0.0, 4.84, 36.59], [1.95, 8.74, 36.59], [-1.95, 5.82, 35.08], [-0.0, 9.72, 35.08], [-0.98, 7.77, 33.56], [-4.88, 9.72, 33.56], [-0.98, 2.89, 32.05], [0.97, 6.79, 32.05], [-0.02, 4.87, 30.53], [2.0, 8.71, 30.55], [-3.92, 11.65, 28.87], [0.01, 9.73, 29.17], [-1.43, 8.19, 27.55], [2.78, 5.75, 27.46], [0.61, 7.06, 26.44], [-2.92, 8.75, 48.92], [-5.71, 3.18, 48.82], [-4.04, 6.52, 48.82], [-1.95, 5.82, 47.23], [-5.85, 7.77, 47.23], [-6.83, 5.82, 45.67], [-2.92, 3.86, 45.67], [-0.98, 2.89, 44.16], [-4.88, 4.84, 44.16], [-1.95, 10.69, 42.65], [-3.9, 6.79, 42.65], [-3.9, 11.67, 41.14], [-0.0, 9.72, 41.14], [-6.83, 5.82, 39.62], [-2.93, 3.87, 39.62], [-2.93, 8.74, 38.11], [-4.88, 4.84, 38.11], [-1.95, 10.69, 36.59], [-3.9, 6.79, 36.59], [-3.9, 11.67, 35.08], [-5.85, 7.77, 35.08], [-6.83, 5.82, 33.56], [-2.93, 3.87, 33.56], [-2.93, 8.74, 32.05], [-4.88, 4.84, 32.05], [-2.0, 10.73, 30.55], [-3.88, 6.76, 30.53], [-1.95, 5.83, 28.9], [-5.86, 7.75, 29.07], [-6.71, 5.84, 27.46], [-2.48, 3.48, 27.54], [-4.55, 4.55, 26.43]], "largest_force_eV_per_A": 0.047}, "notes_on_the_results": {"warnings": ["The slab of SrTiO₃ carries a field, by which its levels are put 0.21 eV lower at the interface than in its middle. The values are less sure for that.", "GaSb's bare levels, and so the dipole, are those of its partly filled plane, and may be far from a real surface's. So may the line-up, where the crystals hardly bond.", "In r²SCAN's narrower gaps the two crystals' bands overlap, so charge that passes between them may make the offsets too small.", "Alone, the slab of GaSb has rearranged, moving an atom of Ga by 1.3 Å. Its bare levels are that slab's, and the work is measured against it."]}, "run_times": ["structure search with the learned potential PET-MAD and D3 (189 atoms): 493 s on 16 vCPUs (AMD EPYC).", "r²SCAN+rVV10 potentials and edges of a bulk crystal in our DFT code, 2 runs (2 to 5 atoms): 4 s each on 16 vCPUs (AMD EPYC).", "HSE06 band edges of a bulk crystal in our DFT code, 2 runs (2 to 5 atoms): 5 to 8 s each on 16 vCPUs (AMD EPYC, Intel Xeon).", "r²SCAN+rVV10 relaxation of a slab in our DFT code, 8 runs (64 to 189 atoms): 54 to 2,898 s each on 16 vCPUs (AMD EPYC).", "r²SCAN+rVV10 single point of a slab in our DFT code, 3 runs (189 atoms): 322 to 413 s each on 60 vCPUs (AMD EPYC).", "r²SCAN+rVV10 single point of a slab in our DFT code, 4 runs (64 to 125 atoms): 66 to 287 s each on 16 vCPUs (AMD EPYC, Intel Xeon)."]}